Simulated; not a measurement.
{"formula": "Cr3PdPt12", "space_group": "P4/mmm", "property": "orbital make-up of the electronic states", "method": {"name": "r²SCAN, with Löwdin's projections of the states", "program": "our DFT code", "known_error": "In our tests on 61 crystals, our DFT code and VASP agreed within 0.05 eV on a centre and 1 point on a share nine times in ten, but another choice of orbitals often changes a share by 10 to 60% of itself, and typically moves a centre by 0.1 eV, or by 0.3 for an early metal's d and 0.7 for a metal's p."}, "notes": ["Our DFT code projects the states on free atoms' orbitals, made orthogonal by Löwdin's method, and our own script averages over energy, so counts and shares are approximate.", "A shell's centre is the mean energy of the middle 80% of its filled states, over all its element's atoms, and its marks are the means around their 10% and 90% points. Its count includes its share of the bonds, so a formally empty shell has one too.", "Energies are from the Fermi level, and states are counted down to −12 eV, or −17 for Cr 3d. A shell may have gaps between its marks, so its centre is a mean and needn't be a level. Weight in a distant band can pull a mark far out, and the centre too.", "Densities of states are of both spins, and are converged to about 5%, except beside narrow peaks and in dips. Those at the Fermi level are averaged over about 0.1 eV, so beside a steep edge they take in its tail.", "The rest of the states lies in shells that aren't named, such as most elements' outer s, or in no orbital, as between the atoms. Most metals' empty p shells aren't projected on, so their neighbours' counts and shares take in part of that weight.", "These states are calculated without spin–orbit coupling, which would split Pt 5d.", "The remaining notes are on the crystal's structure and ground state.", "r²SCAN can give a metal moments that are too large, or that the real one lacks, and can choose the wrong order."], "structure": {"cell": {"a": 3.907, "c": 15.654}, "sites": [["Cr", "1a", 0, 0, 0], ["Cr", "2g", 0, 0, 0.2503], ["Pd", "1b", 0, 0, 0.5], ["Pt", "1c", 0.5, 0.5, 0], ["Pt", "1d", 0.5, 0.5, 0.5], ["Pt", "2h", 0.5, 0.5, 0.2485], ["Pt", "4i", 0, 0.5, 0.1249], ["Pt", "4i", 0, 0.5, 0.3715]], "relaxed_in": "r²SCAN", "starting_structure": "a guess, made by putting other elements into another crystal's structure, and relaxing or resizing it with learned potentials"}, "values": {"filled_shells": {"Cr 3d": {"electrons_per_atom": 4.9, "centre_eV": -2.24, "lower_mark_eV": -5.4, "upper_mark_eV": -0.4}, "Pd 4d": {"electrons_per_atom": 9.3, "centre_eV": -2.82, "lower_mark_eV": -5.6, "upper_mark_eV": -0.7}, "Pt 5d": {"electrons_per_atom": 8.9, "centre_eV": -3.59, "lower_mark_eV": -6.0, "upper_mark_eV": -0.9}}, "states_at_the_fermi_level_per_eV_per_atom": 1.26, "mean_states_per_eV_per_atom_in_ranges_from_the_fermi_level": {"−1.5 to 0 eV": 1.11, "−0.3 to 0 eV": 1.23, "0 to 0.3 eV": 1.11, "0 to 1.5 eV": 0.53}, "shares_at_the_fermi_level_percent": {"Pt 5d": 70, "Cr 3d": 20, "Pd 4d": 5, "the rest": 6}, "states_at_the_fermi_level_per_eV_per_atom_of_its_element": {"Cr 3d": 1.36, "Pd 4d": 0.92, "Pt 5d": 1.17}}, "ground_state": {"method": "r²SCAN", "program": "our DFT code", "energy_above_hull_meV_per_atom": 0, "magnetic_order": "antiferromagnetic"}, "notes_on_the_results": {"notes": ["Within 1.5 eV of the Fermi level the density of states, per eV and atom and averaged over about 0.1 eV, is highest (1.31) at −0.05 eV. Within 1.5 eV of the Fermi level it is lowest (0.13) at the upper end of that range."]}, "run_times": {"this_property": ["Our DFT code, r²SCAN single point with density of states (32 atoms, 147 k-points, 720-point k-mesh for the density of states, spin-polarised): 4.8 min on 16 vCPUs (AMD EPYC)."]}}